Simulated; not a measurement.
{"formula": "LaRhIr2", "space_group": "R-3m", "property": "plasma frequency and Fermi velocity", "method": {"name": "r²SCAN", "program": "The DFT code and BoltzTraP2 26.3.1", "known_error": "In our tests on 28 metals, its plasma frequencies missed the measured ones by 13% in the median and were mostly too high, most of all in the magnets Fe and FeSn, at 1.7 and 2.6 times the measured."}, "notes": ["BoltzTraP2 interpolated the bands from 663 irreducible k-points. The sums over the Fermi surface are at 300 K, without spin–orbit coupling. The plasma frequency is Drude's, unscreened. All electrons are taken to have one mean free path λ, which isn't calculated. Correlations that make electrons heavier are left out."], "values": {"plasma_frequency_eV": 3.22, "rms_fermi_velocity_1e5_m_per_s": 2.74, "resistivity_times_mean_free_path_1e-16_ohm_m2": 13.9, "lowest_plasma_frequency_eV": 2.99, "highest_plasma_frequency_eV": 3.33, "resistivity_times_mean_free_path_along_best_axis_1e-16_ohm_m2": 13.2, "resistivity_times_mean_free_path_along_worst_axis_1e-16_ohm_m2": 15.8}, "structure": {"cell": {"a": 5.347, "c": 26.685}, "sites": [["La", "3a", 0, 0, 0], ["La", "6c", 0, 0, 0.1392], ["Rh", "3b", 0, 0, 0.5], ["Rh", "6c", 0, 0, 0.3322], ["Ir", "18h", 0.1657, 0.8343, 0.4136]], "relaxed_in": "r²SCAN", "starting_structure": "a guess, made by putting other elements into another crystal's structure, and relaxing or resizing it with learned potentials"}, "ground_state": {"method": "r²SCAN", "program": "dft", "energy_above_hull_meV_per_atom": 0, "magnetic_order": "none"}, "notes_on_the_results": {"notes": ["The plasma frequency is 3.33 eV in the ab plane and 2.99 along c, with a root mean square of 3.22. On their own k-mesh, these sums have 0.97 states per eV and atom at the Fermi level.", "The resistivity times λ is 13.2 × 10⁻¹⁶ Ω m² in the ab plane and 15.8 along c, with a harmonic mean of 13.9."]}, "run_times": {"this_property": ["r²SCAN single point with band energies (12 atoms, 242 k-points, bands at 48 k-points): 31 s on 4 vCPUs (AMD EPYC).", "r²SCAN single point with band energies, 6 runs (12 atoms, 242 k-points): from 14 s (bands at 98 k-points) to 47 s (bands at 663 k-points) on 16 vCPUs (AMD EPYC), summing to 3.0 min.", "BoltzTraP2, band interpolation and Boltzmann transport, 4 runs (12 atoms, 10 bands): from 3 s (48 irreducible k-points) to 7 s (663 irreducible k-points) on 4 vCPUs (AMD EPYC), summing to 17 s.", "Together these used 50 vCPU-minutes."]}}